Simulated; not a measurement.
{"series": "Ordered monolayers: R = biphenyl-4-yl; R–SH → RS* + H*", "what_changes": "the face", "about": "These values are gathered from the members' own records, and the series may have further members that aren't given here. A pair of members is compared in the methods that have both. The methods disagree on it if two put it in opposite orders, each by more than any stated margin, and it's otherwise too close to tell if one is within that margin. Signs are counted likewise. A percentage is null where the mean size is within the margin. Agreement between methods doesn't show that they're right.", "quantities": [{"quantity": "the energy of the equation, per molecule, in eV", "methods_and_checks": ["Plane-wave PAW DFT in VASP 6.6.1, at 0 K with no vibrations. rev-vdW-DF2 relaxed the structures, and r²SCAN+rVV10, optB88-vdW and BEEF-vdW are single points on those. Each member's value is that of its density nearest to close packing, of up to three, leaving out any so crowded that a sparser layer is over 0.1 eV lower per molecule and lower even per area, and if possible any with an unbound molecule. Its note gives that density, which also moves its values. These calculations missed our marks against measured monolayers, as their changes of work function are off by 69 to 87%, mostly too negative, and their energies are unchecked. A second, harder search of 55 random layers found a packing over 0.1 eV lower for 3 of them, by up to 0.3 eV (16%). It moved their changes of work function, which depend strongly on the packing, by about 0.14 eV (12%) on average, and by up to 1.6 eV."], "members": [{"member": "bare AlN(10-10)", "note": "At 4.32 molecules per nm².", "rev-vdW-DF2": -3.6, "r²SCAN+rVV10": -3.82, "optB88-vdW": -3.91, "BEEF-vdW": -3.1}, {"member": "bare Cu₂O(111)", "note": "At 4.84 molecules per nm². The molecules have pulled 2 Cu a cell out of the face, so they may go on to etch it.", "rev-vdW-DF2": -2.14, "r²SCAN+rVV10": -2.33, "optB88-vdW": -2.44, "BEEF-vdW": -1.59}, {"member": "bare GaN(10-10)", "note": "At 4.06 molecules per nm².", "rev-vdW-DF2": -3.34, "r²SCAN+rVV10": -3.59, "optB88-vdW": -3.69, "BEEF-vdW": -2.9}, {"member": "bare anatase TiO₂(101)", "note": "At 5.17 molecules per nm². Protons moved as it relaxed. In each cell the molecules have given 1 to the face, where by the equation they give 2. The values are of the relaxed structure.", "rev-vdW-DF2": -0.85, "r²SCAN+rVV10": -1.03, "optB88-vdW": -1.2, "BEEF-vdW": -0.09}, {"member": "bare monoclinic HfO₂(-111)", "note": "At 4.58 molecules per nm². Protons moved as it relaxed. In each cell the molecules have given 1 to the face, where by the equation they give 2. The values are of the relaxed structure.", "rev-vdW-DF2": -1.58, "r²SCAN+rVV10": -1.75, "optB88-vdW": -1.89, "BEEF-vdW": -1.0}, {"member": "bare monoclinic HfO₂(001)", "note": "At 3.79 molecules per nm².", "rev-vdW-DF2": -1.97, "r²SCAN+rVV10": -2.25, "optB88-vdW": -2.29, "BEEF-vdW": -1.23}, {"member": "bare monoclinic WO₃(001)", "note": "At 3.69 molecules per nm². Protons moved as it relaxed. In each cell the molecules have given none to the face, where by the equation they give 2. The values are of the relaxed structure.", "rev-vdW-DF2": -1.4, "r²SCAN+rVV10": -1.47, "optB88-vdW": -1.74, "BEEF-vdW": -0.94}, {"member": "bare monoclinic ZrO₂(-111)", "note": "At 4.51 molecules per nm². Protons moved as it relaxed. In each cell the molecules have given 1 to the face, where by the equation they give 2. The values are of the relaxed structure.", "rev-vdW-DF2": -1.6, "r²SCAN+rVV10": -1.77, "optB88-vdW": -1.93, "BEEF-vdW": -1.02}, {"member": "bare rutile SnO₂(110)", "note": "At 4.66 molecules per nm². The layer closes the slab's gap, so electrons pass between the molecules and the slab. These functionals' gaps are too small, so the change of work function may be far off: for a thiol on SnO₂ that transfer made about 1 eV (40%) of it.", "rev-vdW-DF2": -1.92, "r²SCAN+rVV10": -2.11, "optB88-vdW": -2.21, "BEEF-vdW": -1.2}, {"member": "bare rutile TiO₂(110)", "note": "At 3.49 molecules per nm².", "rev-vdW-DF2": -1.3, "r²SCAN+rVV10": -1.44, "optB88-vdW": -1.62, "BEEF-vdW": -0.7}, {"member": "bare wurtzite ZnO(10-10)", "note": "At 3.98 molecules per nm².", "rev-vdW-DF2": -2.53, "r²SCAN+rVV10": -2.73, "optB88-vdW": -2.86, "BEEF-vdW": -2.16}, {"member": "bare α-Al₂O₃(0001)", "note": "At 5.11 molecules per nm².", "rev-vdW-DF2": -1.86, "r²SCAN+rVV10": -2.0, "optB88-vdW": -2.21, "BEEF-vdW": -1.23}], "agreement": {"margin": 0.1, "all methods": {"on_each_member's_sign": {"agree": 11, "disagree": 0, "too_close_to_tell": 1}, "on_each_pair's_order": {"agree": 58, "disagree": 0, "too_close_to_tell": 8}}, "r²SCAN+rVV10 against rev-vdW-DF2": {"on_each_member's_sign": {"agree": 12, "disagree": 0}, "on_each_pair's_order": {"agree": 61, "disagree": 0, "too_close_to_tell": 5}, "mean_difference": -0.183, "mean_absolute_difference_as_percent_of_the_mean_size": 9.1, "mean_absolute_difference_in_changes_between_members_as_percent_of_their_mean_size": 6.7}, "optB88-vdW against rev-vdW-DF2": {"on_each_member's_sign": {"agree": 12, "disagree": 0}, "on_each_pair's_order": {"agree": 61, "disagree": 0, "too_close_to_tell": 5}, "mean_difference": -0.325, "mean_absolute_difference_as_percent_of_the_mean_size": 16.2, "mean_absolute_difference_in_changes_between_members_as_percent_of_their_mean_size": 2.6}, "BEEF-vdW against rev-vdW-DF2": {"on_each_member's_sign": {"agree": 11, "disagree": 0, "too_close_to_tell": 1}, "on_each_pair's_order": {"agree": 59, "disagree": 0, "too_close_to_tell": 7}, "mean_difference": 0.578, "mean_absolute_difference_as_percent_of_the_mean_size": 28.8, "mean_absolute_difference_in_changes_between_members_as_percent_of_their_mean_size": 15.9}}}, {"quantity": "the change of work function, in eV", "methods_and_checks": ["Plane-wave PAW DFT in VASP 6.6.1, at 0 K with no vibrations. rev-vdW-DF2 relaxed the structures, and r²SCAN+rVV10, optB88-vdW and BEEF-vdW are single points on those. Each member's value is that of its density nearest to close packing, of up to three, leaving out any so crowded that a sparser layer is over 0.1 eV lower per molecule and lower even per area, and if possible any with an unbound molecule. Its note gives that density, which also moves its values. These calculations missed our marks against measured monolayers, as their changes of work function are off by 69 to 87%, mostly too negative, and their energies are unchecked. A second, harder search of 55 random layers found a packing over 0.1 eV lower for 3 of them, by up to 0.3 eV (16%). It moved their changes of work function, which depend strongly on the packing, by about 0.14 eV (12%) on average, and by up to 1.6 eV."], "members": [{"member": "bare AlN(10-10)", "note": "At 4.32 molecules per nm².", "rev-vdW-DF2": -0.65, "r²SCAN+rVV10": -0.62, "optB88-vdW": -0.63, "BEEF-vdW": -0.51}, {"member": "bare Cu₂O(111)", "note": "At 4.84 molecules per nm². The molecules have pulled 2 Cu a cell out of the face, so they may go on to etch it.", "rev-vdW-DF2": -1.35, "r²SCAN+rVV10": -1.38, "optB88-vdW": -1.35, "BEEF-vdW": -1.23}, {"member": "bare GaN(10-10)", "note": "At 4.06 molecules per nm².", "rev-vdW-DF2": -0.67, "r²SCAN+rVV10": -0.62, "optB88-vdW": -0.66, "BEEF-vdW": -0.53}, {"member": "bare anatase TiO₂(101)", "note": "At 5.17 molecules per nm². Protons moved as it relaxed. In each cell the molecules have given 1 to the face, where by the equation they give 2. The values are of the relaxed structure.", "rev-vdW-DF2": -1.31, "r²SCAN+rVV10": -1.24, "optB88-vdW": -1.31, "BEEF-vdW": -1.25}, {"member": "bare monoclinic HfO₂(-111)", "note": "At 4.58 molecules per nm². Protons moved as it relaxed. In each cell the molecules have given 1 to the face, where by the equation they give 2. The values are of the relaxed structure.", "rev-vdW-DF2": -1.16, "r²SCAN+rVV10": -1.17, "optB88-vdW": -1.15, "BEEF-vdW": -1.06}, {"member": "bare monoclinic HfO₂(001)", "note": "At 3.79 molecules per nm².", "rev-vdW-DF2": -1.6, "r²SCAN+rVV10": -1.6, "optB88-vdW": -1.6, "BEEF-vdW": -1.52}, {"member": "bare monoclinic WO₃(001)", "note": "At 3.69 molecules per nm². Protons moved as it relaxed. In each cell the molecules have given none to the face, where by the equation they give 2. The values are of the relaxed structure.", "rev-vdW-DF2": -1.99, "r²SCAN+rVV10": -2.02, "optB88-vdW": -1.99, "BEEF-vdW": -1.96}, {"member": "bare monoclinic ZrO₂(-111)", "note": "At 4.51 molecules per nm². Protons moved as it relaxed. In each cell the molecules have given 1 to the face, where by the equation they give 2. The values are of the relaxed structure.", "rev-vdW-DF2": -1.03, "r²SCAN+rVV10": -1.02, "optB88-vdW": -1.02, "BEEF-vdW": -0.93}, {"member": "bare rutile SnO₂(110)", "note": "At 4.66 molecules per nm². The layer closes the slab's gap, so electrons pass between the molecules and the slab. These functionals' gaps are too small, so the change of work function may be far off: for a thiol on SnO₂ that transfer made about 1 eV (40%) of it.", "rev-vdW-DF2": -2.37, "r²SCAN+rVV10": -2.09, "optB88-vdW": -2.38, "BEEF-vdW": -2.25}, {"member": "bare rutile TiO₂(110)", "note": "At 3.49 molecules per nm².", "rev-vdW-DF2": -0.83, "r²SCAN+rVV10": -0.76, "optB88-vdW": -0.84, "BEEF-vdW": -0.74}, {"member": "bare wurtzite ZnO(10-10)", "note": "At 3.98 molecules per nm².", "rev-vdW-DF2": -0.53, "r²SCAN+rVV10": -0.45, "optB88-vdW": -0.52, "BEEF-vdW": -0.39}, {"member": "bare α-Al₂O₃(0001)", "note": "At 5.11 molecules per nm².", "rev-vdW-DF2": 0.56, "r²SCAN+rVV10": 0.66, "optB88-vdW": 0.58, "BEEF-vdW": 0.69}], "agreement": {"margin": 0.3, "all methods": {"on_each_member's_sign": {"agree": 12, "disagree": 0}, "on_each_pair's_order": {"agree": 50, "disagree": 0, "too_close_to_tell": 16}}, "r²SCAN+rVV10 against rev-vdW-DF2": {"on_each_member's_sign": {"agree": 12, "disagree": 0}, "on_each_pair's_order": {"agree": 51, "disagree": 0, "too_close_to_tell": 15}, "mean_difference": 0.0517, "mean_absolute_difference_as_percent_of_the_mean_size": 5.4, "mean_absolute_difference_in_changes_between_members_as_percent_of_their_mean_size": 10.1}, "optB88-vdW against rev-vdW-DF2": {"on_each_member's_sign": {"agree": 12, "disagree": 0}, "on_each_pair's_order": {"agree": 52, "disagree": 0, "too_close_to_tell": 14}, "mean_difference": 0.005, "mean_absolute_difference_as_percent_of_the_mean_size": 0.7, "mean_absolute_difference_in_changes_between_members_as_percent_of_their_mean_size": 1.3}, "BEEF-vdW against rev-vdW-DF2": {"on_each_member's_sign": {"agree": 12, "disagree": 0}, "on_each_pair's_order": {"agree": 50, "disagree": 0, "too_close_to_tell": 16}, "mean_difference": 0.104, "mean_absolute_difference_as_percent_of_the_mean_size": 8.9, "mean_absolute_difference_in_changes_between_members_as_percent_of_their_mean_size": 4.6}}}]}